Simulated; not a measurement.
{"title": "Ordered monolayers of R–SH (R = 1H,1H,2H,2H-perfluorodecyl) on bare α-Al₂O₃(0001)", "method": "Plane-wave PAW DFT in VASP 6.6.1, at 0 K with no vibrations. rev-vdW-DF2 relaxed the structures, and r²SCAN+rVV10, optB88-vdW and BEEF-vdW are single points on those. The three vdW-DFs use VASP's recommended PAW datasets at 500 eV, and r²SCAN+rVV10 harder ones at 600 eV. The single points have real-space projectors, a dipole correction and on a metal a finer mesh of k-points than the relaxations. Smearing is Gaussian, of 0.15 eV on a metal and otherwise 0.03, and energies are extrapolated to none. At each density, rigid molecules with extended chains were packed from random starts, the learned potential PET-MAD-S with D3 relaxed and varied the best of those, and DFT relaxed the lowest few. The free molecule is the lowest of up to four conformers, with its chain extended. A second search on the potential began from the lowest arrangements of the heads and their protons that it had found with ethyl tails.", "known_errors": "This kind of calculation missed our marks against measured monolayers, each of which was compared at its measured density, or else at the one with the lowest energy per molecule. For 33 layers the change of work function was off by 0.5 to 0.6 eV (69 to 87%, by the functional), mostly too negative, which is about as poor as guessing one value. Only 8 of those were measured from a clean face, and there rev-vdW-DF2 was off by 0.4 eV (56%). The tilts of 22 were off by 23° (109%), mostly too large. The thicknesses of 13 were off by 18%, and the densities of 18 by 19%, both mostly too small. The energies are unchecked. A second, harder search of 55 random layers found a packing over 0.1 eV lower for 3 of them, by up to 0.3 eV (16%). It moved their changes of work function, which depend strongly on the packing, by about 0.14 eV (12%) on average, and by up to 1.6 eV. Finer k-points moved 16 layers' energies by at most 0.02 eV (0.3% on average). The layer is a perfect crystal with at most three molecules in its cell, on a flat face. So small a cell can space the heads unevenly, which overstates a layer's crowding. A real layer has disordered chains, domains and pinholes, and may rebuild the face, as thiolates do on Cu, Ag and Au by binding adatoms. The search started from the stated form of the head, with acidic protons free to move, so another form may be lower. No barrier to forming the layer, or to its falling apart, was calculated. The energies leave out the entropy that a gas loses on binding, and any solvent, so they don't by themselves say which density forms. ", "face": {"name": "bare α-Al₂O₃(0001)", "made": "The slab was cut from the bulk crystal, with 4 Al–O₃–Al layers, of which the lowest is held. Its back is bare and relaxed. It keeps the lattice constants of r²SCAN+rVV10, and was relaxed again in each layer's own cell."}, "molecule": {"formula": "C₁₀H₅F₁₇S", "smiles": "SCCC(F)(F)C(F)(F)C(F)(F)C(F)(F)C(F)(F)C(F)(F)C(F)(F)C(F)(F)F", "R": "1H,1H,2H,2H-perfluorodecyl"}, "equation": "R–SH → RS* + H*", "notation": "* marks what is on the face, and a negative energy is downhill from the clean face and the gas. The H* is on one of the face's anions. A tilt is from the face's normal, and the thickness runs from the clean face's highest atom to each molecule's highest, both other than H, and is averaged over the cell's molecules. The change of work function is that of the vacuum level over the face, against that under the slab. It leaves out band bending.", "layers": [{"molecules_per_nm²": 3.41, "area_per_molecule_Å²": 29.3, "molecules_in_the_cell": 2, "k_points": "2×4", "energy_of_the_equation_per_molecule_eV": {"rev-vdW-DF2": -2.12, "r²SCAN+rVV10": -2.52, "optB88-vdW": -2.73, "BEEF-vdW": -1.93}, "energy_per_area_in_rev-vdW-DF2_eV_per_nm²": -7.2, "tilt_of_each_tail_degrees": [36, 37], "thickness_Å": 13.2, "gauche_bonds_within_the_cell's_tails": 1, "each_molecule's_bonds_to_the_face_Å": ["S–Al 2.22", "F–Al 1.96, S–Al 2.22"], "packings_relaxed_with_the_potential": 476, "DFT's_other_packings_above_it_eV_per_molecule": [0.02, 0.04]}, {"molecules_per_nm²": 2.56, "area_per_molecule_Å²": 39.1, "molecules_in_the_cell": 1, "k_points": "2×4", "energy_of_the_equation_per_molecule_eV": {"rev-vdW-DF2": -2.34, "r²SCAN+rVV10": -2.78, "optB88-vdW": -2.98, "BEEF-vdW": -2.03}, "energy_per_area_in_rev-vdW-DF2_eV_per_nm²": -6.0, "tilt_of_each_tail_degrees": [54], "thickness_Å": 10.4, "gauche_bonds_within_the_cell's_tails": 1, "each_molecule's_bonds_to_the_face_Å": ["F–Al 2.04, S–Al 2.23"], "packings_relaxed_with_the_potential": 236, "DFT's_other_packings_above_it_eV_per_molecule": [0.03, 0.1]}, {"molecules_per_nm²": 2.04, "area_per_molecule_Å²": 48.9, "molecules_in_the_cell": 2, "k_points": "2×2", "energy_of_the_equation_per_molecule_eV": {"rev-vdW-DF2": -2.57, "r²SCAN+rVV10": -2.88, "optB88-vdW": -3.06, "BEEF-vdW": -2.4}, "energy_per_area_in_rev-vdW-DF2_eV_per_nm²": -5.3, "tilt_of_each_tail_degrees": [57, 57], "thickness_Å": 9.7, "gauche_bonds_within_the_cell's_tails": 2, "each_molecule's_bonds_to_the_face_Å": ["F–Al 1.95, S–Al 2.24", "F–Al 1.95, S–Al 2.25"], "packings_relaxed_with_the_potential": 405, "DFT's_other_packings_above_it_eV_per_molecule": [0.04, 0.06, 0.12]}], "between_the_densities": {"molecules_per_nm²_with_the_lowest_energy_per_molecule": {"rev-vdW-DF2": 2.04, "r²SCAN+rVV10": 2.04, "optB88-vdW": 2.04, "BEEF-vdW": 2.04}, "one_density_is_within_0.05_eV_of_the_lowest_in_every_method": true, "energy_of_each_added_molecule_eV": {"from 2.04 to 2.56 per nm²": {"rev-vdW-DF2": -1.4, "r²SCAN+rVV10": -2.4, "optB88-vdW": -2.7, "BEEF-vdW": -0.5}, "from 2.56 to 3.41 per nm²": {"rev-vdW-DF2": -1.5, "r²SCAN+rVV10": -1.7, "optB88-vdW": -2.0, "BEEF-vdW": -1.6}}, "note": "An added molecule's energy is a small difference between two layers, which magnifies their errors several times."}, "structure_of_one_layer": {"molecules_per_nm²": 3.41, "cell_Å": [[1.797, 12.447, 0.0], [-4.491, 1.556, 0.0], [0.0, 0.0, 42.0]], "atoms_Å": ["Al -4.49 1.56 1.00 held", "O 1.12 8.37 1.14 held", "O -0.62 3.01 1.14 held", "O -3.19 2.62 1.14 held", "Al -3.59 4.15 2.00 held", "Al -1.80 2.07 2.30", "O -3.87 5.60 3.31", "O -0.21 1.62 3.31", "O -2.19 3.67 3.29", "Al -4.49 1.54 4.20", "Al -3.61 4.14 4.64", "O -0.65 3.25 5.51", "O -3.35 2.53 5.52", "O -3.18 9.82 5.54", "Al -1.78 2.03 6.43", "Al 0.02 0.05 6.83", "O -2.05 3.67 7.87", "O -0.28 8.92 7.67", "O -2.17 10.88 7.69", "Al -3.72 4.27 8.36", "Al -0.90 4.67 1.00 held", "O -1.57 0.59 1.14 held", "O -1.52 7.68 1.14 held", "O 0.40 5.74 1.14 held", "Al 0.00 7.26 2.00 held", "Al -2.69 6.74 2.30", "O -0.28 8.71 3.30", "O -1.12 6.29 3.30", "O -3.09 8.34 3.29", "Al -0.90 4.67 4.17", "Al 0.01 7.29 4.63", "O -1.54 7.90 5.49", "O 0.22 5.65 5.49", "O 0.42 12.93 5.49", "Al -2.69 6.71 6.38", "Al -0.87 4.74 6.78", "O -2.94 8.25 7.70", "O -2.93 1.18 7.69", "O -0.38 1.63 7.62", "Al -0.07 7.32 8.30", "Al -1.80 9.34 1.00 held", "O -2.47 5.26 1.14 held", "O -2.42 12.34 1.14 held", "O -0.50 10.40 1.14 held", "Al -0.90 11.93 2.00 held", "Al 0.90 9.86 2.30", "O -1.18 13.38 3.30", "O -2.01 10.96 3.30", "O 0.50 11.45 3.29", "Al -1.80 9.34 4.18", "Al -0.89 11.93 4.63", "O -2.40 12.57 5.52", "O -0.65 10.30 5.49", "O -2.28 5.12 5.52", "Al 0.92 9.88 6.55", "Al -1.75 9.39 6.75", "O 0.68 11.38 7.70", "O -3.85 5.85 7.63", "O -1.31 6.29 7.64", "Al -0.89 11.97 8.11", "S -4.27 4.22 10.51", "C -3.08 5.32 11.39", "C -3.73 5.91 12.64", "C -2.67 6.51 13.55", "F -1.76 7.24 12.81", "F -1.97 5.49 14.16", "C -3.20 7.47 14.66", "F -4.08 6.76 15.43", "F -3.86 8.49 14.03", "C -2.13 8.12 15.60", "F -1.40 7.11 16.16", "F -1.31 8.91 14.84", "C -2.69 9.02 16.76", "F -3.54 8.26 17.51", "F -3.37 10.06 16.20", "C -1.61 9.61 17.74", "F -0.90 8.57 18.26", "F -0.78 10.42 17.02", "C -2.18 10.44 18.94", "F -2.86 11.51 18.43", "F -3.03 9.65 19.66", "C -1.11 11.00 19.94", "F -0.28 11.84 19.27", "F -0.40 9.95 20.45", "C -1.66 11.78 21.18", "F -2.42 10.98 21.96", "F -0.60 12.20 21.90", "F -2.38 12.86 20.81", "H -2.75 6.13 10.73", "H -2.20 4.70 11.65", "H -4.27 5.14 13.22", "H -4.45 6.69 12.36", "S 0.23 7.06 10.48", "C 1.83 7.93 10.66", "C 1.61 9.38 11.08", "C 2.90 10.08 11.37", "F 3.60 10.38 10.08", "F 3.79 9.29 12.01", "C 2.84 11.47 12.08", "F 1.76 12.13 11.57", "F 3.97 12.17 11.78", "C 2.72 11.39 13.65", "F 1.56 10.73 13.95", "F 3.76 10.66 14.13", "C 2.72 12.79 14.36", "F 1.69 13.52 13.86", "F 3.89 13.43 14.07", "C 2.60 12.72 15.93", "F 1.37 12.22 16.25", "F 3.55 11.88 16.41", "C 2.77 14.11 16.63", "F 4.07 14.51 16.52", "F 1.98 15.02 15.99", "C 2.38 14.11 18.15", "F 2.84 12.97 18.74", "F 1.03 14.14 18.26", "C 2.95 15.32 18.96", "F 2.66 16.49 18.33", "F 2.37 15.34 20.18", "F 4.29 15.23 19.12", "H 2.42 7.90 9.73", "H 2.39 7.38 11.43", "H 1.02 9.40 12.01", "H 1.06 9.95 10.32", "H -1.62 3.27 8.66", "H -2.61 7.70 8.45"]}, "run_times": ["rev-vdW-DF2 relaxation of a molecule in VASP, with the learned potential PET-MAD-S choosing the steps, 2 runs (33 atoms): 560 to 885 s each on 32 vCPUs (AMD EPYC).", "single points of a molecule in VASP, in rev-vdW-DF2, optB88-vdW, BEEF-vdW (33 atoms): 979 s on 32 vCPUs (AMD EPYC).", "single points of a molecule in VASP, in r²SCAN+rVV10 (33 atoms): 434 s on 32 vCPUs (AMD EPYC).", "search over packings with the learned potential PET-MAD-S and D3, 13 runs (78 to 166 atoms): 553 to 2,001 s each on 32 vCPUs (AMD EPYC, Intel Xeon).", "rev-vdW-DF2 relaxation in VASP, with the learned potential PET-MAD-S choosing the steps, 14 runs (60 to 166 atoms): 651 to 2,720 s each on 32 vCPUs (AMD EPYC, Intel Xeon).", "single points in VASP, in rev-vdW-DF2, optB88-vdW, BEEF-vdW, 5 runs (60 to 166 atoms): 778 to 1,993 s each on 32 vCPUs (AMD EPYC, Intel Xeon).", "single points in VASP, in r²SCAN+rVV10, 6 runs (40 to 166 atoms): 665 to 2,326 s each on 32 vCPUs (AMD EPYC, Intel Xeon).", "single points in VASP, in rev-vdW-DF2, with spin, 3 runs (73 to 166 atoms): 381 to 2,225 s each on 32 vCPUs (AMD EPYC, Intel Xeon).", "search over packings with the learned potential PET-MAD-S and D3, 6 runs (49 to 73 atoms): 164 to 712 s each on 16 vCPUs (AMD EPYC, Intel Xeon).", "rev-vdW-DF2 relaxation in VASP, with the learned potential PET-MAD-S choosing the steps, 2 runs (40 atoms): 780 to 859 s each on 16 vCPUs (AMD EPYC, Intel Xeon).", "single points in VASP, in rev-vdW-DF2, optB88-vdW, BEEF-vdW (40 atoms): 728 s on 16 vCPUs (AMD EPYC)."]}